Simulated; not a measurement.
{"title": "Electromigration barriers: the Ni antisite with a vacancy in Al3Ni", "crystal": {"formula": "Al3Ni", "structure": "space group Pnma", "space group": "Pnma (62)", "r²SCAN conventional cell's edges in Å, and its angles": [6.584, 7.307, 4.767, 90.0, 90.0, 90.0]}, "method": "Plane-wave PAW DFT in our DFT code, in a periodic cell of 128 sites, at the perfect crystal's lattice at 0 K, with no spin–orbit coupling or zero-point energy. The learned potential PET-MAD proposed the starting structures, and gives none of the values. Structures and vibrations are r²SCAN's, without spin, with 0.25 eV of Gaussian smearing and k-points about 0.24 Å⁻¹ apart. Energies are single points on an interpolated mesh that is three times as fine, extrapolated from 0.15 eV of smearing to none, each with a search for lower electronic and magnetic states at 0.33 Å⁻¹. PBEsol and RPBE take those structures, scaled to their own volumes of the crystal. The smooth cutoff's middle is 480 eV in r²SCAN and 360 eV in the others. Each energy is corrected to zero pressure, by r²SCAN's stress and bulk modulus. The vibrations of form 2, form 3, form 4, form 5, form 6, the saddle of hop 10, the saddle of hop 13, the saddle of hop 15, the saddle of hop 17, the saddle of hop 19 and the saddle of hop 23 were run separately, in 167 minutes on an H100, and aren't among its listed runs.", "lab_check": "This method missed its lab check. The main method differed from the measured values of 12 energies of vacancies' formation and migration by 12% on average; 5 elements' activation energies of self-diffusion by 3% on average; 5 elements' diffusion coefficients at high temperatures by a factor of 6.9 on average (all too low); 7 tracers' activation energies in compounds by 27% on average (5 too high); and 4 tracers' diffusion coefficients in compounds by a factor of 110 on average (all too low). Those are in Al, Co, Cu, Mo, MoSi2, Ni2Si, Ni3Al, NiAl, TiAl and W, and we found no firm value for Ru, Rh or Ir. Only the compounds' tracers were outside our limits. Compounds were taken as exactly stoichiometric, though a slight excess of one element can move their energies by more than these misses.", "our_tests": "In r²SCAN, in five or six crystals of high symmetry, cells of over twice the size moved 24 single defects' formation energies by 2% on average (0.13 eV at most), and 10 vacancies' barriers by 2% (0.08 eV). One of those cells' 9 searches for an interstitial missed its lowest form, by 0.2 eV. Denser k-points moved such energies by under 1% on average, and prefactors by up to threefold. A second search, on another potential, repeated 20 of 20 defects' barriers, and VASP's single points differed on 13 by under 1% on average (0.04 eV at most). A search can still miss a lower form or route. ", "about": "As this defect travels it carries 2 Al atoms the other way and 1 Ni atom with it. A migration barrier is the highest saddle of the lowest route found on which the defect advances without end, over the lowest form that has the same atoms, which needn't lie on that route. How much it carries depends on its number too, so the activation energy adds its formation energy, with atoms taken from or given to the bulk. That is an effective energy at 300 °C, with the chemical potentials that the bulk's single defects set at the exact composition. Rates are from classical harmonic transition-state theory, with the forms in equilibrium with each other, and are poor for barriers under about 0.15 eV. All methods use r²SCAN's vibrations of all the free atoms, in which any mode under 1.0 THz counts as that, but for a saddle's unstable one. Diffusion is that of a walk on the listed hops. A hop with no prefactor of its own takes that of r²SCAN's limiting one, and a form with no vibrations of its own takes the entropy of r²SCAN's lowest. The walk's count of parallel paths can be threefold off. The temperatures stand for a working chip, an accelerated test and the hottest step in making its wiring, at zero pressure. The current's force isn't calculated here. Lengths are in Å, volumes in Å³, charges in e and moments in μB. Bader charges are rough, and are left out where the program found their basins unstable. In r²SCAN the Ni antisite with a vacancy rests at 0 K as Ni vacancy and 2 × Ni on Al's site, which is 0.09 eV lower, and its barrier counts from there.", "search": {"about": "The potential tried hops of near atoms of either element into an empty site, and of two in a chain where one alone fell back. The defect had to stay within about 5 Å across, with at most three further misplaced atoms or empty sites. It sought no saddle over 7 eV. r²SCAN screened the likely hops by single points, and refined the lowest routes by climbing-image elastic bands.", "on the potential": {"forms": 184, "elastic bands": 702}, "in r²SCAN": {"single points": 59, "relaxations": 21, "elastic bands": 23}}, "effective formation energy of its lowest form, eV": {"r²SCAN": 2.46, "PBEsol": 2.34, "RPBE": 2.12, "spread": "0.34 eV, or 15% of their mean size"}, "binding energy of form 1 against its parts far apart (Ni vacancy and 2 × Ni on Al's site), in eV, positive if bound": {"r²SCAN": 0.89, "PBEsol": 0.81, "RPBE": 0.79}, "supercell": [[-13.1669, 0.0, 0.0], [-6.5835, -7.3073, -9.5349], [6.5835, -7.3073, 9.5349]], "perfect crystal, in r²SCAN": {"Al": {"mean Bader charge": 1.48, "mean Bader volume": 8.9}, "Ni": {"mean Bader charge": -4.43, "mean Bader volume": 30.5}}, "forms, with energies over each method's lowest": [{"form": 1, "energy, eV": {"r²SCAN": 0.0, "PBEsol": 0.0, "RPBE": 0.0}, "in r²SCAN": {"parts": [{"part": "Ni vacancy", "neighbours": {"Al": "1 at 2.12, 1 at 2.15, 2 at 2.24, 2 at 2.26, 1 at 2.82", "Ni": "2 at 2.32"}, "neighbours in the perfect cell": {"Al": "5 at 2.43, 3 at 2.46, 1 at 2.68"}, "neighbours' mean Bader charges": {"Al": 1.18, "Ni": -1.77}}, {"part": "Ni on Al's site", "site's multiplicity and symmetry": "8, 1", "neighbours": {"Al": "3 at 2.49, 1 at 2.61, 2 at 2.67, 1 at 2.71, 1 at 2.91", "Ni": "1 at 2.55, 1 at 2.63"}, "Bader charge": -1.77, "Bader volume": 20.6}, {"part": "Ni on Al's site", "site's multiplicity and symmetry": "8, 1", "neighbours": {"Al": "3 at 2.49, 1 at 2.61, 2 at 2.67, 1 at 2.71, 1 at 2.91", "Ni": "1 at 2.55, 1 at 2.63"}, "Bader charge": -1.77, "Bader volume": 20.6}], "the parts' distances from each other, from an antisite's lattice site": [2.43, 2.43, 4.48], "structure": {"elements, in order": "Al94Ni33", "positions": [[-13.0633, -5.5009, -0.4368], [-12.0534, -6.8332, -3.0334], [-11.2105, -3.2664, -0.7738], [-8.7636, -4.0788, -4.2013], [-1.1818, -7.7559, 7.739], [-8.7542, -6.904, -4.1161], [-7.7653, -3.2049, -1.7961], [-4.6272, -7.6946, 8.7608], [-9.9552, -5.3473, -2.0579], [-0.0534, -9.1341, 5.1669], [-3.7653, -9.1341, 6.6114], [-6.5409, -5.4618, -0.3892], [-5.4743, -4.0591, -3.0131], [-5.4867, -6.8762, -3.0052], [-4.4002, -3.231, -0.6292], [-15.3325, -4.0498, -4.0849], [-7.4211, -7.7139, 7.7726], [-15.324, -6.8785, -4.1423], [-14.0044, -3.2472, -1.7622], [2.1833, -7.7299, 8.9057], [-3.2345, -5.4757, -1.9798], [-6.5647, -9.1343, 5.437], [3.3254, -9.1341, 6.8122], [-6.5004, -5.6033, 4.464], [-5.4701, -4.0803, 1.7558], [-5.4632, -6.8872, 1.7757], [-4.416, -3.2156, 4.1187], [-2.1238, -4.0837, 0.5706], [-7.7017, -7.705, -6.5216], [-2.1656, -6.9, 0.6303], [-1.1181, -3.2559, 3.0134], [-10.9993, -7.7453, -5.4162], [-3.2029, -5.476, 2.7718], [-0.0746, -1.8269, 0.5509], [-3.3226, -1.8268, 1.9344], [-13.063, -12.7674, -0.4368], [-12.0535, -11.4347, -3.0335], [-10.9808, -10.5595, -0.6646], [-8.7543, -11.3643, -4.1162], [-7.7216, -7.7062, -1.7322], [-2.1801, -6.8821, 5.3336], [-7.7216, -10.562, -1.7323], [-10.9808, -7.7086, -0.6645], [-9.9554, -12.9209, -2.0578], [-6.6536, -9.1341, -4.36], [-9.9173, -9.1341, -2.8035], [-13.0838, -5.3575, -5.0707], [-5.4632, -11.381, 1.7757], [-12.0535, -6.8806, -7.779], [-4.5031, -10.5484, 4.26], [-2.1655, -11.3682, 0.6304], [-1.1027, -7.7311, 3.005], [-8.7073, -6.8771, -8.9644], [-1.1027, -10.5372, 3.0051], [-4.5032, -7.72, 4.26], [-9.7863, -5.4849, -6.7632], [-0.0407, -9.1341, 0.3965], [-3.3521, -9.1342, 2.0397], [0.0669, -5.4805, 4.3536], [1.1528, -4.0543, 1.7357], [1.1459, -6.9018, 1.744], [2.18, -3.2442, 4.154], [-8.8321, -4.0452, 0.6077], [-14.2951, -7.7189, -6.5299], [-8.7507, -6.8982, 0.6693], [-7.7117, -3.242, 3.005], [-4.4035, -7.7169, -5.3807], [-9.8123, -5.487, 2.802], [-6.718, -1.8269, 0.3611], [-9.9539, -1.8267, 1.969], [-6.541, -12.8063, -0.3891], [-5.4868, -11.392, -3.0052], [1.1091, -6.9018, 6.5218], [-4.425, -10.547, -0.6238], [-15.3239, -11.3898, -4.1422], [-14.2771, -7.7293, -1.7574], [-8.7489, -6.9111, 5.4499], [-14.277, -10.5388, -1.7574], [-4.4249, -7.7211, -0.6238], [-3.2345, -12.7925, -1.9798], [-13.2337, -9.134, -4.3648], [-3.3541, -9.1342, -2.7811], [-6.5165, -5.4805, -5.1812], [1.1458, -11.3665, 1.744], [-5.4307, -6.9066, -7.799], [2.1886, -10.5433, 4.146], [-8.7507, -11.37, 0.6692], [-7.6884, -7.7398, 3.0728], [-15.4156, -6.9157, -8.9272], [-7.6884, -10.5284, 3.0727], [2.1886, -7.7249, 4.146], [-16.3957, -5.4739, -6.7328], [-6.6516, -9.1342, 0.406], [-9.9146, -9.1341, 2.0022], [-7.4928, -5.445, -2.6471], [-10.7094, -5.5328, -4.5534], [-11.989, 0.2681, -3.051], [-9.1652, -1.8268, -0.3657], [-14.0501, -5.5028, -2.6521], [-4.1597, -5.4815, -4.4842], [-5.732, -1.8268, -2.0996], [-2.3312, -1.8268, -0.3528], [-0.8397, -5.4857, 2.0933], [-4.1478, -5.4757, 0.2793], [-12.3105, -9.1341, -6.9389], [-9.0092, -9.1341, -5.0663], [-0.9095, -5.516, 6.8878], [-4.1261, -5.4282, 4.9815], [-12.2861, -9.134, -2.1415], [-9.0193, -9.1341, -0.2678], [-0.8397, -12.7825, 2.0934], [-4.1477, -12.7925, 0.2793], [-5.7064, -9.1341, 2.639], [-2.4332, -9.1341, 4.4965], [-7.4517, -5.4766, 2.1404], [-10.7291, -5.4935, 0.2725], [-5.7215, -9.1341, -6.7959], [-15.5871, -9.1341, -5.0346], [-7.4664, -5.4582, 6.8829], [2.4237, -5.4794, 5.0507], [-5.7317, -9.1341, -2.1143], [-2.4306, -9.1341, -0.266], [-7.4517, -12.7915, 2.1404], [-10.729, -12.7747, 0.2725], [0.8792, -9.1342, 2.6582], [-8.9921, -9.1341, 4.5509], [-11.9888, -3.922, -3.051]]}}}, {"form": 2, "energy, eV": {"r²SCAN": 0.09, "PBEsol": 0.25, "RPBE": 0.15}, "in r²SCAN": {"parts": [{"part": "Al vacancy", "site's multiplicity and symmetry": "4, .m."}, {"part": "Ni on Al's site", "site's multiplicity and symmetry": "8, 1"}], "the parts' distances from each other, from an antisite's lattice site": [5.37], "its vibrations' entropy over form 1's, with thermal expansion, in k": -0.1, "its share of these defects at 300 °C": 0.12}}, {"form": 3, "energy, eV": {"r²SCAN": 0.1, "PBEsol": 0.17, "RPBE": 0.12}, "in r²SCAN": {"parts": [{"part": "Al vacancy", "site's multiplicity and symmetry": "8, 1"}, {"part": "Ni on Al's site", "site's multiplicity and symmetry": "8, 1"}], "the parts' distances from each other, from an antisite's lattice site": [3.47], "its vibrations' entropy over form 1's, with thermal expansion, in k": 0.3, "its share of these defects at 300 °C": 0.17}}, {"form": 4, "energy, eV": {"r²SCAN": 0.12, "PBEsol": 0.26, "RPBE": 0.17}, "in r²SCAN": {"parts": [{"part": "Al vacancy", "site's multiplicity and symmetry": "4, .m."}, {"part": "Ni on Al's site", "site's multiplicity and symmetry": "8, 1"}], "the parts' distances from each other, from an antisite's lattice site": [3.16], "its vibrations' entropy over form 1's, with thermal expansion, in k": -0.1, "its share of these defects at 300 °C": 0.07}}, {"form": 5, "energy, eV": {"r²SCAN": 0.12, "PBEsol": 0.29, "RPBE": 0.19}, "in r²SCAN": {"parts": [{"part": "Al vacancy", "site's multiplicity and symmetry": "4, .m."}, {"part": "Ni on Al's site", "site's multiplicity and symmetry": "8, 1"}], "the parts' distances from each other, from an antisite's lattice site": [4.69], "its vibrations' entropy over form 1's, with thermal expansion, in k": -0.2, "its share of these defects at 300 °C": 0.06}}, {"form": 6, "energy, eV": {"r²SCAN": 0.16, "PBEsol": 0.22, "RPBE": 0.17}, "in r²SCAN": {"parts": [{"part": "Al vacancy", "site's multiplicity and symmetry": "8, 1"}, {"part": "Ni on Al's site", "site's multiplicity and symmetry": "8, 1"}], "the parts' distances from each other, from an antisite's lattice site": [3.47], "its vibrations' entropy over form 1's, with thermal expansion, in k": 0.7, "its share of these defects at 300 °C": 0.08}}, {"form": 7, "energy, eV": {"r²SCAN": 0.19, "PBEsol": 0.33, "RPBE": 0.23}, "in r²SCAN": {"parts": [{"part": "Al vacancy", "site's multiplicity and symmetry": "4, .m."}, {"part": "Ni on Al's site", "site's multiplicity and symmetry": "8, 1"}], "the parts' distances from each other, from an antisite's lattice site": [2.84]}}, {"form": 8, "energy, eV": {"r²SCAN": 0.23, "PBEsol": 0.38, "RPBE": 0.27}, "in r²SCAN": {"parts": [{"part": "Al vacancy", "site's multiplicity and symmetry": "4, .m."}, {"part": "Ni on Al's site", "site's multiplicity and symmetry": "8, 1"}], "the parts' distances from each other, from an antisite's lattice site": [2.87]}}, {"form": 9, "energy, eV": {"r²SCAN": 0.25, "PBEsol": 0.3, "RPBE": 0.25}, "in r²SCAN": {"parts": [{"part": "Al vacancy", "site's multiplicity and symmetry": "8, 1"}, {"part": "Ni on Al's site", "site's multiplicity and symmetry": "8, 1"}], "the parts' distances from each other, from an antisite's lattice site": [4.48]}}, {"form": 10, "energy, eV": {"r²SCAN": 0.31, "PBEsol": 0.44, "RPBE": 0.33}, "in r²SCAN": {"parts": [{"part": "Al vacancy", "site's multiplicity and symmetry": "4, .m."}, {"part": "Ni on Al's site", "site's multiplicity and symmetry": "8, 1"}], "the parts' distances from each other, from an antisite's lattice site": [3.08]}}, {"form": 11, "energy, eV": {"r²SCAN": 0.32, "PBEsol": 0.38, "RPBE": 0.32}, "in r²SCAN": {"parts": [{"part": "Al vacancy", "site's multiplicity and symmetry": "8, 1"}, {"part": "Ni on Al's site", "site's multiplicity and symmetry": "8, 1"}], "the parts' distances from each other, from an antisite's lattice site": [4.49]}}, {"form": 12, "energy, eV": {"r²SCAN": 0.32, "PBEsol": 0.38, "RPBE": 0.32}, "in r²SCAN": {"parts": [{"part": "Al vacancy", "site's multiplicity and symmetry": "8, 1"}, {"part": "Ni on Al's site", "site's multiplicity and symmetry": "8, 1"}], "the parts' distances from each other, from an antisite's lattice site": [4.48]}}, {"form": 13, "energy, eV": {"r²SCAN": 0.35, "PBEsol": 0.34, "RPBE": 0.31}, "in r²SCAN": {"parts": ["Ni vacancy", {"part": "Ni on Al's site", "site's multiplicity and symmetry": "8, 1"}, {"part": "Ni on Al's site", "site's multiplicity and symmetry": "8, 1"}], "the parts' distances from each other, from an antisite's lattice site": [2.43, 2.46, 4.48]}}, {"form": 14, "energy, eV": {"r²SCAN": 0.38, "PBEsol": 0.46, "RPBE": 0.38}, "in r²SCAN": {"parts": [{"part": "Al vacancy", "site's multiplicity and symmetry": "8, 1"}, {"part": "Ni on Al's site", "site's multiplicity and symmetry": "8, 1"}], "the parts' distances from each other, from an antisite's lattice site": [2.73]}}, {"form": 15, "energy, eV": {"r²SCAN": 0.4, "PBEsol": 0.44, "RPBE": 0.37}, "in r²SCAN": {"parts": [{"part": "Al vacancy", "site's multiplicity and symmetry": "8, 1"}, {"part": "Ni on Al's site", "site's multiplicity and symmetry": "8, 1"}], "the parts' distances from each other, from an antisite's lattice site": [2.83]}}, {"form": 16, "energy, eV": {"r²SCAN": 0.47, "PBEsol": 0.51, "RPBE": 0.43}, "in r²SCAN": {"parts": [{"part": "Al vacancy", "site's multiplicity and symmetry": "8, 1"}, {"part": "Ni on Al's site", "site's multiplicity and symmetry": "4, .m."}], "the parts' distances from each other, from an antisite's lattice site": [3.08], "other atoms far off any site, with that distance": [["Al", 1.36]]}}, {"form": 17, "energy, eV": {"r²SCAN": 0.47, "PBEsol": 0.62, "RPBE": 0.49}, "in r²SCAN": {"parts": [{"part": "Al vacancy", "site's multiplicity and symmetry": "4, .m."}, {"part": "Ni on Al's site", "site's multiplicity and symmetry": "8, 1"}], "the parts' distances from each other, from an antisite's lattice site": [2.78]}}, {"form": 18, "energy, eV": {"r²SCAN": 0.49, "PBEsol": 0.55, "RPBE": 0.47}, "in r²SCAN": {"parts": [{"part": "Al vacancy", "site's multiplicity and symmetry": "8, 1"}, {"part": "Ni on Al's site", "site's multiplicity and symmetry": "8, 1"}], "the parts' distances from each other, from an antisite's lattice site": [2.73]}}, {"form": 19, "energy, eV": {"r²SCAN": 0.57, "PBEsol": 0.62, "RPBE": 0.51}, "in r²SCAN": {"parts": [{"part": "Al vacancy", "site's multiplicity and symmetry": "8, 1"}, {"part": "Ni on Al's site", "site's multiplicity and symmetry": "4, .m."}], "the parts' distances from each other, from an antisite's lattice site": [3.16]}}, {"form": 20, "energy, eV": {"r²SCAN": 0.58, "PBEsol": 0.65, "RPBE": 0.55}, "in r²SCAN": {"parts": [{"part": "Al vacancy", "site's multiplicity and symmetry": "8, 1"}, {"part": "Ni on Al's site", "site's multiplicity and symmetry": "4, .m."}], "the parts' distances from each other, from an antisite's lattice site": [2.87], "other atoms far off any site, with that distance": [["Al", 1.03], ["Ni", 0.65]]}}, {"form": 21, "energy, eV": {"r²SCAN": 0.98, "PBEsol": 1.04, "RPBE": 0.89}, "in r²SCAN": {"parts": [{"part": "Al vacancy", "site's multiplicity and symmetry": "8, 1"}, {"part": "Ni on Al's site", "site's multiplicity and symmetry": "4, .m."}], "the parts' distances from each other, from an antisite's lattice site": [2.78]}}], "hops, with energies likewise": [{"hop": 1, "from form": 7, "to form": 3, "moves": ["Al goes 2.33 Å, from Al's site to Al's site"], "saddle, eV": {"r²SCAN": 0.41, "PBEsol": 0.53, "RPBE": 0.44}}, {"hop": 2, "from form": 7, "to form": 15, "moves": ["Al goes 2.35 Å along about ⟨211⟩, from Al's site to Al's site"], "saddle, eV": {"r²SCAN": 0.48, "PBEsol": 0.53, "RPBE": 0.45}}, {"hop": 3, "from form": 18, "to form": 8, "moves": ["Al goes 2.06 Å along about ⟨-211⟩, from Al's site to Al's site"], "saddle, eV": {"r²SCAN": 0.56, "PBEsol": 0.61, "RPBE": 0.52}}, {"hop": 4, "from form": 16, "to form": 19, "moves": ["Al goes 1.34 Å along about ⟨112⟩, from off the sites to Al's site"], "saddle, eV": {"r²SCAN": 0.6, "PBEsol": 0.62, "RPBE": 0.52}}, {"hop": 5, "from form": 18, "to form": 10, "moves": ["Al goes 2.68 Å, from Al's site to Al's site"], "saddle, eV": {"r²SCAN": 0.64, "PBEsol": 0.71, "RPBE": 0.62}}, {"hop": 6, "from form": 10, "to form": 14, "moves": ["Al goes 2.25 Å, from Al's site to Al's site"], "saddle, eV": {"r²SCAN": 0.73, "PBEsol": 0.81, "RPBE": 0.7}}, {"hop": 7, "from form": 11, "to form": 2, "moves": ["Al goes 2.68 Å along about ⟨21-1⟩, from Al's site to Al's site"], "saddle, eV": {"r²SCAN": 0.73, "PBEsol": 0.79, "RPBE": 0.67}}, {"hop": 8, "from form": 15, "to form": 17, "moves": ["Al goes 2.35 Å, from Al's site to Al's site"], "saddle, eV": {"r²SCAN": 0.77, "PBEsol": 0.85, "RPBE": 0.75}}, {"hop": 9, "from form": 3, "to form": 18, "moves": ["Al goes 2.32 Å, from Al's site to Al's site"], "saddle, eV": {"r²SCAN": 0.83, "PBEsol": 0.81, "RPBE": 0.75}}, {"hop": 10, "from form": 12, "to form": 7, "moves": ["Al goes 2.6 Å along about ⟨-112⟩, from Al's site to Al's site"], "saddle, eV": {"r²SCAN": 0.88, "PBEsol": 0.97, "RPBE": 0.84}, "r²SCAN Vineyard prefactor from form 1, THz": 0.082}, {"hop": 11, "from form": 8, "to form": 6, "moves": ["Al goes 2.92 Å along about ⟨110⟩, from Al's site to Al's site"], "saddle, eV": {"r²SCAN": 0.91, "PBEsol": 1.0, "RPBE": 0.85}}, {"hop": 12, "from form": 17, "to form": 6, "moves": ["Al goes 2.59 Å along about ⟨-211⟩, from Al's site to Al's site"], "saddle, eV": {"r²SCAN": 0.9, "PBEsol": 0.97, "RPBE": 0.84}}, {"hop": 13, "from form": 2, "to form": 9, "moves": ["Al goes 3.06 Å along about ⟨1-10⟩, from Al's site to Al's site"], "saddle, eV": {"r²SCAN": 0.96, "PBEsol": 1.05, "RPBE": 0.9}, "r²SCAN Vineyard prefactor from form 1, THz": 0.25}, {"hop": 14, "from form": 19, "to form": 20, "moves": ["Al goes 2.18 Å along about ⟨-212⟩, from Al's site to Al's site"], "saddle, eV": {"r²SCAN": 0.99, "PBEsol": 0.96, "RPBE": 0.87}}, {"hop": 15, "from form": 12, "to form": 11, "moves": ["Al goes 2.37 Å along about ⟨212⟩, from Al's site to Al's site"], "saddle, eV": {"r²SCAN": 1.05, "PBEsol": 1.02, "RPBE": 0.95}, "r²SCAN Vineyard prefactor from form 1, THz": 0.71}, {"hop": 16, "from form": 8, "to form": 20, "moves": ["Ni goes 3.61 Å along about ⟨1-22⟩, from Al's site to Al's site"], "saddle, eV": {"r²SCAN": 1.11, "PBEsol": 1.24, "RPBE": 1.02}, "r²SCAN Vineyard prefactor from form 1, THz": 0.065}, {"hop": 17, "from form": 20, "to form": 20, "moves": ["Al goes 2.81 Å along about ⟨010⟩, from Al's site to Al's site", "Al goes 1.94 Å, from Al's site to off the sites", "Al goes 1.94 Å, from off the sites to Al's site", "Ni goes 1.3 Å along about ⟨010⟩"], "saddle, eV": {"r²SCAN": 1.09, "PBEsol": 1.1, "RPBE": 1.02}, "r²SCAN Vineyard prefactor from form 1, THz": 2.6}, {"hop": 18, "from form": 13, "to form": 12, "moves": ["Ni goes 2.47 Å, from Al's site to Ni's site"], "saddle, eV": {"r²SCAN": 1.09, "PBEsol": 1.11, "RPBE": 0.97}, "r²SCAN Vineyard prefactor from form 1, THz": 2.7}, {"hop": 19, "from form": 6, "to form": 9, "moves": ["Al goes 2.72 Å along about ⟨010⟩, from Al's site to Al's site"], "saddle, eV": {"r²SCAN": 1.11, "PBEsol": 1.13, "RPBE": 1.05}, "r²SCAN Vineyard prefactor from form 1, THz": 0.66}, {"hop": 20, "from form": 9, "to form": 13, "moves": ["Ni goes 2.23 Å, from Ni's site to Al's site"], "saddle, eV": {"r²SCAN": 1.1, "PBEsol": 1.09, "RPBE": 0.94}, "r²SCAN Vineyard prefactor from form 1, THz": 9.8}, {"hop": 21, "from form": 21, "to form": 16, "moves": ["Al goes 2.3 Å, from Al's site to Al's site", "Al goes 1.27 Å, from Al's site to off the sites"], "saddle, eV": {"r²SCAN": 1.16, "PBEsol": 1.16, "RPBE": 1.03}}, {"hop": 22, "from form": 14, "to form": 18, "moves": ["Ni goes 2.86 Å, from Al's site to Al's site"], "saddle, eV": {"r²SCAN": 1.21, "PBEsol": 1.26, "RPBE": 1.08}, "r²SCAN Vineyard prefactor from form 1, THz": 0.22}, {"hop": 23, "from form": 17, "to form": 21, "moves": ["Ni goes 2.94 Å along about ⟨112⟩, from Al's site to Al's site"], "saddle, eV": {"r²SCAN": 1.32, "PBEsol": 1.43, "RPBE": 1.21}, "r²SCAN Vineyard prefactor from form 1, THz": 0.078}], "directions": {"along a": {"the hops in one period of r²SCAN's route, each in some orientation and sense": [20, 18, 15, 7, 13, 20, 18, 15, 7, 13], "limiting hop": {"r²SCAN": 20, "PBEsol": 18, "RPBE": 18}, "migration barrier, eV": {"r²SCAN": 1.1, "PBEsol": 1.11, "RPBE": 0.97, "spread": "0.14 eV, or 13% of their mean size"}, "form 1 isn't on this route, whose barrier from its own lowest form is, in eV": {"r²SCAN": 1.01, "PBEsol": 0.86, "RPBE": 0.82}, "activation energy, with its formation, eV": {"r²SCAN": 3.56, "PBEsol": 3.45, "RPBE": 3.09, "spread": "0.47 eV, or 14% of their mean size"}, "r²SCAN migration volume": 5.7, "rates": {"r²SCAN unstable mode, i THz": 3.4, "r²SCAN Vineyard prefactor from form 1, in the fixed cell, THz": 9.8, "prefactor with thermal expansion, as used, THz": 74.0, "prefactor in a method with another limiting hop or lowest form, from r²SCAN's vibrations of those, with thermal expansion, as used, THz": {"PBEsol": 18.0, "RPBE": 18.0}, "log10 of the passages over one such saddle each way, per second, over the number of defects in the lowest form": {"100 °C": {"r²SCAN": -1.0, "PBEsol": -1.7, "RPBE": 0.1, "spread": 1.8}, "300 °C": {"r²SCAN": 4.2, "PBEsol": 3.5, "RPBE": 4.7, "spread": 1.2}, "400 °C": {"r²SCAN": 5.6, "PBEsol": 5.0, "RPBE": 6.0, "spread": 1.0}}}, "log10 of the defect's own diffusion coefficient at 300 °C, in cm²/s": {"r²SCAN": -11.5, "PBEsol": -11.4, "RPBE": -10.3}, "limiting saddle, in r²SCAN": {"moving atoms": [{"element": "Ni", "off the straight line": 0.15, "neighbours": {"Al": "2 at 2.36, 2 at 2.43, 1 at 2.45"}, "Bader charge": -2.25, "Bader volume": 23.9}], "structure": {"elements, in order": "Al94Ni33", "positions": [[-13.1286, -5.4819, -0.6237], [-12.1212, -6.8076, -3.0903], [-11.1401, -3.2933, -0.7472], [-8.6903, -4.0911, -4.1814], [-1.1382, -7.7327, 7.8], [-8.7173, -6.9232, -4.1302], [-7.7165, -3.2434, -1.7475], [-4.3872, -7.7206, 8.8958], [-9.9566, -5.3752, -2.0991], [-0.0538, -9.143, 5.1841], [-3.4144, -9.235, 6.7323], [-6.5289, -5.4741, -0.3939], [-5.4644, -4.0781, -3.0037], [-5.472, -6.8981, -3.0149], [-4.3947, -3.2518, -0.6197], [-15.3141, -4.0165, -4.1359], [-7.7285, -7.7013, 7.7982], [-14.1829, -3.274, -1.7839], [2.1674, -7.7262, 8.9214], [-3.1747, -5.5752, -2.0195], [-6.6767, -9.3132, 5.2503], [3.2722, -9.1674, 6.7697], [-6.5405, -5.4653, 4.3525], [-5.4707, -4.0655, 1.7536], [-5.4569, -6.8939, 1.7477], [-4.4296, -3.2365, 4.1354], [-2.0801, -4.1056, 0.5458], [-7.6843, -7.7272, -6.5218], [-2.1188, -6.8973, 0.6136], [-1.0972, -3.2433, 3.0031], [-10.9756, -7.7446, -5.39], [-3.2375, -5.4603, 2.7597], [-0.0474, -1.7753, 0.4238], [-3.3706, -1.8399, 1.9786], [-13.093, -12.7956, -0.3876], [-12.0506, -11.3742, -3.0178], [-5.4886, -6.8805, 6.5204], [-10.9905, -10.5427, -0.6496], [-8.7472, -11.3922, -4.1481], [-7.7083, -7.7256, -1.7409], [-2.1796, -6.9017, 5.4075], [-7.717, -10.5505, -1.7553], [-11.0142, -7.7078, -0.6905], [-9.8142, -12.7803, -1.9784], [-6.6136, -9.1203, -4.3827], [-9.9287, -9.1434, -2.8135], [-12.997, -5.261, -5.1914], [-5.4331, -11.3681, 1.7962], [-12.1195, -6.8977, -7.7423], [-4.4435, -10.5587, 4.3039], [-2.1628, -11.3883, 0.6469], [-1.1168, -7.7292, 3.0262], [-8.7474, -6.886, -8.8835], [-1.0956, -10.5397, 3.0142], [-4.4356, -7.7369, 4.1524], [-9.7909, -5.4796, -6.7429], [-0.0587, -9.1459, 0.3835], [-3.3613, -9.1758, 2.0147], [0.0655, -5.4961, 4.3837], [1.1071, -4.0663, 1.6961], [1.0912, -6.8782, 1.6981], [2.1528, -3.2701, 4.1049], [-8.8239, -4.076, 0.6101], [-14.4196, -7.4595, -6.1493], [-8.7845, -6.8871, 0.6214], [-7.7116, -3.2393, 2.999], [-4.2602, -7.6933, -5.3627], [-9.8305, -5.4934, 2.7792], [-6.6596, -1.8393, 0.4195], [-9.9148, -1.8289, 2.0095], [-6.5205, -12.7828, -0.3825], [-5.4679, -11.377, -3.0257], [1.1242, -6.9093, 6.5275], [-4.4092, -10.5658, -0.6421], [-15.3396, -11.3948, -4.1421], [-14.3107, -7.7713, -1.7626], [-8.7579, -6.9022, 5.4182], [-14.3024, -10.5343, -1.7586], [-4.4173, -7.7386, -0.6092], [-3.248, -12.7931, -1.9663], [-13.2868, -9.085, -4.3309], [-3.3779, -9.0584, -2.8467], [-6.4444, -5.4999, -5.1726], [1.1382, -11.3668, 1.7344], [-5.4151, -6.8975, -7.7592], [2.1707, -10.5481, 4.1389], [-8.7608, -11.3805, 0.6153], [-7.6849, -7.7084, 3.0524], [-15.3158, -6.9176, -8.8326], [-7.7442, -10.4843, 2.9574], [2.1473, -7.7061, 4.1136], [-16.4116, -5.4336, -6.7401], [-6.639, -9.1489, 0.4101], [-9.9559, -9.0991, 1.9678], [-7.4637, -5.4857, -2.6425], [-10.6613, -5.5299, -4.5294], [-12.3312, -1.7433, -2.0863], [-9.0348, -1.8388, -0.2639], [-14.4398, -6.0968, -3.4226], [-4.076, -5.4724, -4.4172], [-5.7147, -1.8396, -2.0898], [-2.4158, -1.8232, -0.2568], [-0.8733, -5.4836, 2.1633], [-4.1283, -5.4861, 0.2564], [-12.3437, -9.1128, -6.8418], [-9.0002, -9.1594, -5.0674], [-0.8619, -5.4934, 6.8922], [-4.1671, -5.4903, 5.0311], [-12.2934, -9.132, -2.1335], [-9.0176, -9.126, -0.2723], [-0.8288, -12.7869, 2.1353], [-4.1578, -12.8024, 0.3124], [-5.7155, -9.134, 2.6753], [-2.4307, -9.1397, 4.5059], [-7.4594, -5.4877, 2.0792], [-10.7758, -5.4885, 0.2094], [-5.6996, -9.121, -6.8548], [-15.6078, -9.2183, -5.0631], [-7.456, -5.4609, 6.8976], [2.4311, -5.489, 5.0492], [-5.7257, -9.1416, -2.1028], [-2.4432, -9.1569, -0.2519], [-7.4443, -12.743, 2.1182], [-10.7216, -12.7912, 0.273], [0.8613, -9.1293, 2.6322], [-9.0343, -9.1095, 4.4772], [-12.1627, -4.1171, -3.0297]]}}}, "along b": {"the hops in one period of r²SCAN's route, each in some orientation and sense": [16, 17, 16, 3, 9, 1, 10, 18, 20, 13, 7, 15, 10, 1, 9, 3, 16, 17, 16, 3, 9, 1, 10, 18, 20, 13, 7, 15, 10, 1, 9, 3], "limiting hop": {"r²SCAN": 16, "PBEsol": 16, "RPBE": 16}, "migration barrier, eV": {"r²SCAN": 1.11, "PBEsol": 1.24, "RPBE": 1.02, "spread": "0.22 eV, or 19% of their mean size"}, "form 1 isn't on this route, whose barrier from its own lowest form is, in eV": {"r²SCAN": 1.02, "PBEsol": 1.07, "RPBE": 0.9}, "each method's limiting saddle over the plain Ni antisite with a vacancy, eV": {"r²SCAN": 1.02, "PBEsol": 0.99, "RPBE": 0.87}, "activation energy, with its formation, eV": {"r²SCAN": 3.57, "PBEsol": 3.58, "RPBE": 3.14, "spread": "0.43 eV, or 13% of their mean size"}, "r²SCAN migration volume": 12.6, "rates": {"r²SCAN unstable mode, i THz": 2.0, "r²SCAN Vineyard prefactor from form 1, in the fixed cell, THz": 0.065, "doubt": "This prefactor is under a hundredth of our hops' median, as the saddle stiffens the fixed cell's vibrations. We haven't tested whether the harmonic approximation holds there, so these rates may be far off.", "prefactor with thermal expansion, as used, THz": 5.5, "log10 of the passages over one such saddle each way, per second, over the number of defects in the lowest form": {"100 °C": {"r²SCAN": -2.3, "PBEsol": -4.0, "RPBE": -1.1, "spread": 2.9}, "300 °C": {"r²SCAN": 3.0, "PBEsol": 1.8, "RPBE": 3.7, "spread": 1.9}, "400 °C": {"r²SCAN": 4.4, "PBEsol": 3.5, "RPBE": 5.1, "spread": 1.6}}}, "log10 of the defect's own diffusion coefficient at 300 °C, in cm²/s": {"r²SCAN": -11.9, "PBEsol": -12.5, "RPBE": -10.9}, "limiting saddle, in r²SCAN": {"moving atoms": [{"element": "Ni", "off the straight line": 0.74, "neighbours": {"Al": "2 at 2.39, 1 at 2.44, 1 at 2.59, 1 at 2.85", "Ni": "1 at 2.52, 1 at 2.58, 1 at 2.83"}, "Bader charge": -1.2, "Bader volume": 19.6}], "structure": {"elements, in order": "Al94Ni33", "positions": [[-13.1062, -5.5106, -0.3963], [-12.0435, -6.8325, -2.9684], [-11.0823, -3.3119, -0.7559], [-8.7627, -4.0685, -4.1581], [-1.1531, -7.7312, 7.7758], [-8.7699, -6.8891, -4.1263], [-7.7279, -3.2355, -1.7636], [-4.3936, -7.7044, 8.9207], [-9.8275, -5.4616, -2.0225], [-0.0586, -9.1341, 5.1806], [-3.4665, -9.196, 6.6857], [-6.5333, -5.4631, -0.4097], [-5.4661, -4.061, -3.0077], [-5.4562, -6.8926, -3.0151], [-4.4115, -3.2303, -0.6321], [-15.3201, -4.0299, -4.067], [-7.7178, -7.7158, 7.7831], [-15.3487, -6.9014, -4.1156], [-14.1774, -3.2399, -1.7412], [2.1753, -7.7214, 8.9021], [-3.2381, -5.4638, -1.9731], [3.2383, -9.1315, 6.7616], [-6.5405, -5.4749, 4.3714], [-5.4722, -4.0659, 1.747], [-5.4691, -6.868, 1.728], [-4.429, -3.2365, 4.131], [-2.1523, -4.0722, 0.6075], [-7.7066, -7.715, -6.5106], [-2.1688, -6.8996, 0.6483], [-1.1207, -3.2377, 3.0131], [-11.0157, -7.7073, -5.3871], [-3.2235, -5.4698, 2.7792], [-0.0414, -1.7959, 0.4056], [-3.3588, -1.8221, 1.9876], [-13.0983, -12.7801, -0.3856], [-12.035, -11.3768, -3.011], [-5.4625, -6.9003, 6.5373], [-10.9666, -10.5395, -0.625], [-8.7632, -11.3719, -4.1334], [-7.7174, -7.7078, -1.7409], [-2.1865, -6.8964, 5.3972], [-7.721, -10.5532, -1.7353], [-10.9799, -7.7434, -0.6226], [-9.8058, -12.769, -1.9666], [-6.648, -9.1302, -4.3708], [-9.9361, -9.1323, -2.7855], [-13.0846, -5.5365, -5.1405], [-5.4561, -11.3694, 1.7213], [-12.0396, -6.8773, -7.7702], [-4.5111, -10.4991, 4.2118], [-2.1627, -11.375, 0.6459], [-1.0987, -7.7134, 3.0363], [-8.7538, -6.8826, -8.8932], [-1.0917, -10.5417, 3.0313], [-4.453, -7.7439, 4.1268], [-9.8209, -5.4453, -6.7185], [-0.0504, -9.1347, 0.4117], [-3.2966, -9.1573, 2.0098], [0.0517, -5.4751, 4.3654], [1.1361, -4.0579, 1.7257], [1.1331, -6.8897, 1.7428], [2.1661, -3.243, 4.1245], [-8.7906, -4.0689, 0.6222], [-14.2984, -7.7151, -6.5123], [-8.7331, -6.9089, 0.6815], [-7.7197, -3.243, 3.0149], [-4.4094, -7.7169, -5.3998], [-9.8111, -5.4804, 2.7909], [-6.6613, -1.8236, 0.3917], [-9.952, -1.8311, 1.966], [-6.5267, -12.7961, -0.4024], [-5.4667, -11.3725, -3.0215], [1.1134, -6.8935, 6.518], [-4.407, -10.5397, -0.6374], [-15.3451, -11.3779, -4.1229], [-14.2857, -7.7391, -1.7453], [-8.7566, -6.8963, 5.3982], [-14.2856, -10.5485, -1.7408], [-4.4102, -7.727, -0.6274], [-3.2288, -12.8031, -1.9867], [-13.2326, -9.1191, -4.3551], [-3.355, -9.1409, -2.7806], [-6.5233, -5.4813, -5.1551], [1.137, -11.372, 1.7582], [-5.4438, -6.8757, -7.7683], [2.1692, -10.5529, 4.1551], [-8.7007, -11.335, 0.72], [-7.5959, -7.7581, 3.1176], [-15.3256, -6.8828, -8.8928], [-7.4391, -10.499, 3.2996], [2.1479, -7.7011, 4.1357], [-16.3682, -5.4559, -6.7173], [-6.6402, -9.1243, 0.3643], [-9.8665, -9.1387, 2.0441], [-7.439, -5.478, -2.6654], [-10.7519, -5.4633, -4.4649], [-12.3024, -1.7555, -2.0215], [-9.0415, -1.8354, -0.2823], [-14.0676, -5.5283, -2.6164], [-4.1418, -5.4738, -4.4814], [-5.7339, -1.8203, -2.1015], [-2.4217, -1.8281, -0.2581], [-0.8506, -5.4742, 2.1059], [-4.1488, -5.4721, 0.2684], [-12.3187, -9.1308, -6.8882], [-9.0267, -9.1283, -5.0448], [-0.8683, -5.483, 6.8787], [-4.1679, -5.496, 5.0258], [-12.2983, -9.1344, -2.1148], [-9.003, -9.1346, -0.2355], [-0.8566, -12.7853, 2.127], [-4.1497, -12.7856, 0.2621], [-5.6349, -9.1097, 2.5174], [-2.4293, -9.1297, 4.4913], [-7.4505, -5.4752, 2.1135], [-10.7348, -5.4908, 0.2341], [-5.7253, -9.1271, -6.8725], [-15.6014, -9.1386, -5.0381], [-7.4361, -5.4772, 6.8877], [2.4245, -5.4763, 5.038], [-5.7308, -9.1334, -2.1218], [-2.4224, -9.1347, -0.2645], [-7.4299, -12.771, 2.1456], [-10.7138, -12.7664, 0.2863], [0.886, -9.1322, 2.659], [-9.0654, -9.1265, 4.4829], [-12.7878, -3.647, -3.7024]]}}}, "along c": {"the hops in one period of r²SCAN's route, each in some orientation and sense": [22, 5, 6, 22, 5, 6], "limiting hop": {"r²SCAN": 22, "PBEsol": 22, "RPBE": 22}, "migration barrier, eV": {"r²SCAN": 1.21, "PBEsol": 1.26, "RPBE": 1.08, "spread": "0.18 eV, or 15% of their mean size"}, "form 1 isn't on this route, whose barrier from its own lowest form is, in eV": {"r²SCAN": 0.9, "PBEsol": 0.82, "RPBE": 0.74}, "each method's limiting saddle over the plain Ni antisite with a vacancy, eV": {"r²SCAN": 1.12, "PBEsol": 1.01, "RPBE": 0.93}, "activation energy, with its formation, eV": {"r²SCAN": 3.67, "PBEsol": 3.6, "RPBE": 3.2, "spread": "0.47 eV, or 14% of their mean size"}, "r²SCAN migration volume": 10.3, "rates": {"r²SCAN unstable mode, i THz": 2.7, "r²SCAN Vineyard prefactor from form 1, in the fixed cell, THz": 0.22, "prefactor with thermal expansion, as used, THz": 8.3, "log10 of the passages over one such saddle each way, per second, over the number of defects in the lowest form": {"100 °C": {"r²SCAN": -3.4, "PBEsol": -4.1, "RPBE": -1.6, "spread": 2.5}, "300 °C": {"r²SCAN": 2.3, "PBEsol": 1.9, "RPBE": 3.5, "spread": 1.6}, "400 °C": {"r²SCAN": 3.9, "PBEsol": 3.5, "RPBE": 4.9, "spread": 1.4}}}, "log10 of the defect's own diffusion coefficient at 300 °C, in cm²/s": {"r²SCAN": -12.9, "PBEsol": -13.1, "RPBE": -11.7}, "limiting saddle, in r²SCAN": {"moving atoms": [{"element": "Ni", "off the straight line": 0.55, "neighbours": {"Al": "1 at 2.37, 1 at 2.43, 1 at 2.49, 1 at 2.70", "Ni": "1 at 2.46, 1 at 2.60, 1 at 2.89"}, "Bader charge": -0.93, "Bader volume": 18.3}], "structure": {"elements, in order": "Al94Ni33", "positions": [[-13.1792, -5.563, -0.3711], [-12.0111, -6.7485, -2.9116], [-8.6977, -4.0865, -4.1582], [-1.1385, -7.747, 7.7459], [-8.7537, -6.8933, -4.0908], [-7.6557, -3.2478, -1.7181], [-4.3489, -7.7371, 8.8487], [-9.7899, -5.2867, -1.961], [-0.0674, -9.1302, 5.1893], [-3.4965, -9.5451, 6.9433], [-6.5464, -5.4763, -0.3732], [-5.4435, -4.0656, -3.02], [-5.4501, -6.9003, -3.0356], [-4.4105, -3.2354, -0.6345], [-15.3552, -4.0587, -4.121], [-7.7446, -7.6674, 7.786], [-15.3483, -6.8794, -4.1438], [-14.1751, -3.2466, -1.8035], [2.2002, -7.7067, 8.8915], [-3.2247, -5.4739, -1.9636], [-6.7194, -9.1052, 5.2284], [3.2548, -9.1318, 6.7609], [-6.5328, -5.4619, 4.3465], [-5.4682, -4.0537, 1.7493], [-5.4611, -6.8963, 1.7707], [-4.4029, -3.2233, 4.1293], [-2.1818, -4.0567, 0.6185], [-7.6788, -7.7232, -6.5132], [-2.2084, -6.9103, 0.6573], [-1.0621, -3.2404, 2.9835], [-10.9947, -7.7098, -5.3608], [-3.2258, -5.4599, 2.7773], [0.0347, -1.8544, 0.2639], [-3.3415, -1.8182, 1.9817], [-13.11, -12.7519, -0.414], [-12.0552, -11.3462, -3.0369], [-5.4842, -6.821, 6.5359], [-10.9979, -10.5394, -0.6467], [-8.725, -11.3683, -4.1556], [-7.689, -7.7255, -1.7379], [-2.1811, -6.8939, 5.4027], [-7.6939, -10.5526, -1.7424], [-10.983, -7.7949, -0.6058], [-9.8118, -12.7385, -1.9932], [-6.6367, -9.1396, -4.3839], [-9.9231, -9.1397, -2.7952], [-13.0671, -5.3751, -5.0756], [-5.4415, -11.3629, 1.7803], [-12.0129, -6.8724, -7.7561], [-4.4716, -10.5422, 4.2993], [-2.1738, -11.3655, 0.6522], [-1.1348, -7.7294, 3.0327], [-8.7459, -6.8893, -8.8855], [-1.1205, -10.5401, 3.0346], [-4.4228, -7.7391, 4.1932], [-9.7948, -5.4643, -6.7109], [-0.0937, -9.1384, 0.4087], [-3.3683, -9.1813, 2.043], [0.0615, -5.4851, 4.3345], [1.2092, -3.9964, 1.4985], [1.114, -6.8966, 1.7628], [2.145, -3.2567, 4.051], [-8.9364, -4.0503, 0.5792], [-14.2751, -7.6949, -6.5153], [-8.7485, -6.8909, 0.6181], [-7.7309, -3.2291, 2.968], [-4.4302, -7.7222, -5.4385], [-9.8367, -5.4922, 2.7431], [-6.6057, -1.7838, 0.4019], [-9.9265, -1.7882, 1.9352], [-6.5001, -12.7862, -0.3951], [-5.4612, -11.3674, -3.0551], [1.132, -6.8872, 6.5105], [-4.4247, -10.5498, -0.6493], [-15.3604, -11.3493, -4.1506], [-14.3138, -7.725, -1.7657], [-8.7738, -6.8724, 5.398], [-14.3078, -10.5176, -1.7525], [-4.439, -7.7177, -0.6357], [-3.2435, -12.7778, -1.9856], [-13.2489, -9.1351, -4.3782], [-3.3636, -9.1164, -2.8077], [-6.5141, -5.4903, -5.1723], [1.1241, -11.3822, 1.7502], [-5.45, -6.8939, -7.8407], [2.1565, -10.543, 4.1325], [-8.735, -11.3759, 0.6503], [-7.7151, -7.7063, 3.0201], [-15.314, -6.8665, -8.9184], [-7.7035, -10.5457, 3.0444], [2.1434, -7.719, 4.1275], [-16.3854, -5.487, -6.7528], [-6.6366, -9.1385, 0.4288], [-9.9319, -9.138, 1.9932], [-7.4143, -5.4854, -2.6448], [-10.7119, -5.4813, -4.4696], [-12.3583, -1.688, -2.1343], [-8.9387, -1.793, -0.2712], [-14.052, -5.4896, -2.6645], [-4.152, -5.4773, -4.5108], [-5.7069, -1.8193, -2.1065], [-2.4038, -1.8325, -0.2852], [-0.8518, -5.4735, 2.0766], [-4.1654, -5.4805, 0.2828], [-12.3057, -9.1192, -6.8671], [-9.0004, -9.1315, -5.0531], [-0.8593, -5.4911, 6.8817], [-4.1483, -5.4691, 5.026], [-12.3058, -9.097, -2.1401], [-8.9973, -9.1488, -0.2553], [-0.8518, -12.7908, 2.1166], [-4.1424, -12.7754, 0.2797], [-5.7275, -9.1341, 2.7085], [-2.4456, -9.1397, 4.5654], [-7.4635, -5.4604, 2.0843], [-10.7568, -5.5917, 0.2267], [-5.7071, -9.1401, -6.9736], [-15.6153, -9.1273, -5.0775], [-7.4662, -5.4309, 6.8705], [2.4248, -5.4703, 5.0023], [-5.7211, -9.1363, -2.1355], [-2.4569, -9.1309, -0.251], [-7.4211, -12.7777, 2.1384], [-10.7274, -12.769, 0.2535], [0.8502, -9.1424, 2.643], [-9.0441, -9.1192, 4.4864], [-11.822, -4.0202, -1.5529]]}}}}, "for reference, copper's vacancy, calculated alike": {"migration barrier, eV": {"r²SCAN": 0.81, "PBEsol": 0.82, "RPBE": 0.69}, "activation energy, with its formation, eV": {"r²SCAN": 1.96, "PBEsol": 2.07, "RPBE": 1.68}}, "doubts": ["Some of these results are doubtful; see the notes after them."], "notes_on_the_results": {"doubts": ["The potential's search left paths untried or unsettled that might be lower."]}, "run_times": ["r²SCAN relaxation of the crystal, and its stresses in each functional, in our DFT code (16 atoms): 195 s on 16 vCPUs (AMD EPYC).", "r²SCAN relaxation in our DFT code (128 atoms): 8 s on one H200.", "r²SCAN single point, with a search for lower electronic states, in our DFT code (128 atoms): 19 s on one H200.", "PBEsol single point, with a search for lower electronic states, in our DFT code (128 atoms): 12 s on one H200.", "RPBE single point, with a search for lower electronic states, in our DFT code (128 atoms): 12 s on one H200.", "r²SCAN vibrations in our DFT code, 2 runs (128 atoms): 22 to 23 s each on one H200.", "search for forms and paths on a learned potential (127 atoms): 6,335 s on 16 vCPUs (AMD EPYC).", "r²SCAN single points on proposed structures in our DFT code, 10 runs (127 atoms): 13 to 20 s each on one H100.", "r²SCAN relaxation in our DFT code, 21 runs (127 atoms): 34 to 193 s each on 16 vCPUs (AMD EPYC, Intel Xeon).", "r²SCAN climbing-image elastic band in our DFT code, 23 runs (127 atoms): 246 to 1,303 s each on 16 vCPUs (AMD EPYC, Intel Xeon, Intel Xeon 6975P-C).", "r²SCAN single point, with a search for lower electronic states, in our DFT code, 3 runs (127 atoms): 304 to 686 s each on 16 vCPUs (AMD EPYC, AMD EPYC 9755, Intel Xeon 6975P-C).", "PBEsol single point, with a search for lower electronic states, in our DFT code, 43 runs (127 atoms): 13 to 41 s each on one H100.", "RPBE single point, with a search for lower electronic states, in our DFT code, 42 runs (127 atoms): 13 to 22 s each on one H100.", "r²SCAN single point, with a search for lower electronic states, in our DFT code, 41 runs (127 atoms): 20 to 51 s each on one H100.", "RPBE single point, with a search for lower electronic states, in our DFT code, 2 runs (127 atoms): 140 to 244 s each on 16 vCPUs (AMD EPYC).", "PBEsol single point, with a search for lower electronic states, in our DFT code (127 atoms): 218 s on 16 vCPUs (AMD EPYC).", "r²SCAN vibrations, for some of the atoms, in our DFT code, 37 runs (127 atoms): 91 to 131 s each on one H100."]}